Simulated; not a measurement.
{"material": "Pnma Ru₂Si(001) on P6₃/mmc InSe(0001)", "family": "metals on semiconductors and insulators", "design": {"substrate": "InSe", "film": "Ru2Si", "fit": 1}, "method": "One abrupt interface between two stoichiometric slabs in vacuum, at 0 K, with the film strained to the substrate. Indices are on the axes of each space group's standard setting. Each crystal was relaxed beforehand in r²SCAN+rVV10 in VASP. The learned potential PET-MAD ranked its faces and endings, and with D3 chose the arrangement, and but for magnetic metals and some other magnets set the film's thinning and inner displacements and each slab's far face, which DFT holds as they are. r²SCAN+rVV10 in our DFT code (PAW, 480 eV, dipole correction) relaxed up to 6 Å on each side of the interface, and the same atoms of each slab alone, for up to three pairs of endings. The values are those of the pair with the highest work of separation less the cost of its two cuts, which is the potential's less what the bare slabs gain in DFT. Band edges are those of the unstrained bulk crystals in HSE06, plus any spin–orbit shift from r²SCAN in VASP, lined up by the atoms' potentials in each slab's middle, and followed to the interface along any field there.", "check_against_measurements": {"summary": "The barriers were compared with published measurements on 249 pairs, whatever face was measured and with a pair's two barriers related by its measured gap, and were 0.45 eV off for electrons and 0.53 for holes (root mean square), with the largest misses on wide gaps. Their differences between two substrates under one metal beat predicting none, though for electrons only narrowly without the gaps of over 5 eV, but those between two metals on one substrate didn't: they were 0.44 eV off against 0.38, though 70% of those measured at 0.2 eV or more had the right sign. The works were compared with those of 62 pairs, mostly from liquid drops on ceramics or glass and then raised by 28% (the median by which the solid metals' calculated surface energies exceed their liquids' measured surface tensions), and were 0.76 J/m² too high on average, most of all on nitrides, SiC and diamond, and their differences were worse than predicting none (1.04 against 0.54 J/m²). The dipole is unchecked. Where two metals' barriers were calculated to differ by 0.65 eV or more, the measured difference was typically a third of that, so a ranking of metals is the calculation's, and may not hold in real contacts. The 25 electron barriers that were calculated at 0.6 eV or less, with 1.5 eV or more for holes, were 0.5 eV too low on average. About a fifth of the library was added after this comparison: most of its magnets, ordered alloys and semimetals, every crystal of over 24 atoms, and those with Pr, Nd or a noble gas. Eleven electron barriers with those metals, seven of them Cr's, were then 0.77 eV off, or 0.43 without Cr on BN, which was 2.2 eV too low. Three more were stopped unfinished.", "properties": {"electron barrier": {"bar": "missed, with an error in a change of substrate of 0.63 eV, against a bar of 0.40 and 1.31 for predicting no change", "least_change_taken_as_resolved": "0.65 eV"}, "hole barrier": {"bar": "missed, with an error in a change of substrate of 0.80 eV, against a bar of 0.40 and 1.71 for predicting no change", "least_change_taken_as_resolved": "0.8 eV"}}, "failed": {"a barrier's change between two metals on one substrate": "an error of 0.44 eV, against a bar of 0.40 and 0.38 for predicting no change", "work of separation": "an error in a change of 1.04 J/m², against a bar of 0.45 and 0.54 for predicting no change"}}, "known_limit": "Against measurements of liquid metals on crystals with a gap, this method's works of separation did worse than predicting no change. They are those of ideal, clean faces, and can be many times the measured ones, above all on diamond, SiC and nitrides.", "warnings": ["Nothing tests how far the two crystals would react in time, or whether this interface could be grown. Other faces, endings or oxygen contents can give very different values."], "caution": "Some of these results are doubtful; see the notes after them.", "substrate": {"formula": "InSe", "space_group": "P6_3/mmc", "lattice_lengths_A": [4.026, 4.026, 16.911], "face": "(0001)", "cells_in_the_ending": 1, "outer_planes_before_relaxing": "Se, In at 1.3 Å", "on_the_relaxed_bare_face": "each element's outermost atom lies at a depth of 0.0 Å for Se and 1.3 Å for In", "hse06_gap_eV": 1.12, "r2scan_rvv10_gap_without_spin_orbit_coupling_eV": 0.81, "spin_orbit_coupling_included": true, "bare_ionisation_energy_eV": 5.69, "bare_electron_affinity_eV": 4.57}, "film": {"formula": "Ru2Si", "space_group": "Pnma", "lattice_lengths_A": [5.26, 4.004, 7.383], "face": "(001)", "cells_in_the_ending": 1, "outer_planes_before_relaxing": "RuSi, Ru at 1.1 Å, Ru at 1.6 Å, RuSi at 2.6 Å", "on_the_relaxed_bare_face": "each element's outermost atom lies at a depth of 0.0 Å for Ru and 0.1 Å for Si", "note": "The lattice lengths are the unstrained crystal's, and the bare levels the strained film's.", "bare_work_function_eV": 4.71}, "fit": "4 cells of Ru₂Si(001) on 6 of InSe(0001), with [010] along [11-20], in 84.2 Å² and 168 atoms; the film is strained by +0.5% and −0.6% in the plane and +0.1% along its normal", "values": {"electron_barrier_eV": 0.41, "hole_barrier_eV": 0.71, "work_of_separation_J_per_m2": 0.93, "shortest_distance_across_A": 2.36, "interface_dipole_eV": -0.26}, "standard_errors": {}, "definitions": {"electron_barrier_eV": "The substrate's conduction edge less the Fermi level.", "hole_barrier_eV": "The Fermi level less the substrate's valence edge.", "work_of_separation_J_per_m2": "The energy to part the interface into two relaxed slabs, with the film still strained.", "shortest_distance_across_A": "The shortest distance between an atom of the substrate and one of the film.", "interface_dipole_eV": "How far joining raises the film's levels against the substrate's, from where a common vacuum level puts them."}, "search": ["the learned potential PET-MAD, with D3's dispersion, relaxed 32 placings, and has a work of separation of 1.13 J/m² for this one", "InSe ends, before relaxing and in one cell of its face, in Se, In at 1.3 Å", "Ru₂Si ends, before relaxing and in one cell of its face, in RuSi, Ru at 1.1 Å, Ru at 1.6 Å, RuSi at 2.6 Å"], "other_endings": [], "bonding": "shortest distance across 2.36 Å (Ru–Se, the film's atom first); contacts within 1.17 times their covalent radii and 0.7 Å of both atoms' shortest: Ru–Se 16.6 per nm² at 2.36–2.58 Å, Ru–In 2.4 per nm² at 2.74 Å", "structure": {"cell_A": [[4.026, 0.0, 0.0], [0.0, 20.918, 0.0], [0.0, 0.0, 51.2]], "symbols": "Se In In Se Se In In Se Se In In Se Se In In Se Se In In Se Se In In Se Se In In Se Se In In Se Se In In Se Se In In Se Se In In Se Se In In Se Se In In Se Se In In Se Se In In Se Se In In Se Se In In Se Se In In Se Ru Si Ru Ru Si Ru Ru Si Ru Ru Si Ru Ru Si Ru Ru Si Ru Ru Si Ru Ru Si Ru Ru Si Ru Ru Si Ru Ru Si Ru Ru Si Ru Ru Si Ru Ru Si Ru Ru Si Ru Ru Si Ru Ru Si Ru Ru Si Ru Ru Si Ru Ru Si Ru Ru Si Ru Ru Si Ru Ru Si Ru Ru Si Ru Ru Si Ru Ru Si Ru Ru Si Ru Ru Si Ru Ru Si Ru Ru Si Ru Ru Si Ru Ru Si Ru", "substrate_atoms": 72, "positions_from_the_learned_potential_A": [[0.01, 2.33, 6.88], [2.02, 1.17, 8.15], [2.01, 1.16, 10.94], [0.0, 2.32, 12.21], [2.01, 1.16, 15.34], [0.0, 2.32, 16.61], [0.0, 2.32, 19.4], [2.01, 1.16, 20.67], [0.0, 2.32, 23.8], [2.01, 1.21, 25.27], [2.78, 0.73, 28.25], [0.96, 2.78, 29.6], [2.02, 5.82, 6.88], [0.01, 4.66, 8.15], [0.0, 4.65, 10.94], [2.01, 5.81, 12.21], [0.0, 4.65, 15.34], [2.01, 5.81, 16.61], [2.01, 5.81, 19.4], [0.0, 4.65, 20.67], [2.01, 5.81, 23.8], [4.02, 4.61, 24.97], [0.92, 4.5, 27.57], [2.93, 5.8, 28.73], [0.01, 9.3, 6.88], [2.02, 8.14, 8.15], [2.01, 8.13, 10.94], [0.0, 9.3, 12.21], [2.01, 8.13, 15.34], [0.0, 9.3, 16.61], [0.0, 9.3, 19.4], [2.01, 8.13, 20.67], [0.0, 9.3, 23.8], [1.98, 8.14, 25.0], [2.83, 8.39, 27.63], [0.94, 8.45, 29.62], [2.02, 12.79, 6.88], [0.01, 11.63, 8.15], [0.0, 11.62, 10.94], [2.01, 12.78, 12.21], [0.0, 11.62, 15.34], [2.01, 12.78, 16.61], [2.01, 12.78, 19.4], [0.0, 11.62, 20.67], [2.01, 12.78, 23.8], [4.02, 11.66, 25.26], [3.32, 11.17, 28.26], [1.1, 13.23, 29.6], [0.01, 16.28, 6.88], [2.02, 15.11, 8.15], [2.01, 15.11, 10.94], [0.0, 16.27, 12.21], [2.01, 15.11, 15.34], [0.0, 16.27, 16.61], [0.0, 16.27, 19.4], [2.01, 15.11, 20.67], [0.0, 16.27, 23.8], [2.02, 15.06, 24.96], [1.13, 14.96, 27.58], [3.14, 16.25, 28.73], [2.02, 19.76, 6.88], [0.01, 18.6, 8.15], [0.0, 18.59, 10.94], [2.01, 19.76, 12.21], [0.0, 18.59, 15.34], [2.01, 19.76, 16.61], [2.01, 19.76, 19.4], [0.0, 18.59, 20.67], [2.01, 19.76, 23.8], [0.03, 18.59, 25.0], [3.23, 18.85, 27.64], [1.11, 18.91, 29.61], [1.03, 10.2, 44.32], [1.02, 12.67, 44.22], [3.04, 9.05, 43.55], [3.04, 11.74, 43.06], [1.02, 10.61, 42.05], [1.02, 13.33, 41.87], [3.04, 9.85, 41.0], [3.04, 12.63, 40.71], [1.02, 11.51, 39.82], [1.02, 14.12, 39.3], [3.04, 10.04, 38.46], [3.04, 12.47, 38.22], [1.03, 10.74, 37.25], [1.02, 13.17, 37.0], [3.04, 9.09, 36.16], [3.04, 11.73, 35.6], [1.02, 10.58, 34.79], [1.04, 13.41, 34.52], [3.04, 9.84, 33.64], [3.05, 12.69, 33.24], [1.04, 11.56, 32.51], [1.06, 14.18, 31.82], [3.03, 10.29, 31.36], [3.1, 12.47, 30.68], [1.03, 4.97, 44.32], [1.02, 7.44, 44.22], [3.04, 3.82, 43.55], [3.04, 6.51, 43.06], [1.02, 5.38, 42.05], [1.02, 8.1, 41.87], [3.04, 4.62, 41.0], [3.04, 7.4, 40.71], [1.02, 6.28, 39.82], [1.02, 8.89, 39.3], [3.04, 4.81, 38.46], [3.04, 7.24, 38.22], [1.03, 5.51, 37.25], [1.02, 7.94, 37.0], [3.04, 3.86, 36.16], [3.03, 6.49, 35.6], [1.01, 5.39, 34.74], [1.02, 8.12, 34.52], [3.01, 4.63, 33.59], [3.02, 7.41, 33.25], [1.0, 6.31, 32.43], [1.02, 8.98, 31.93], [3.0, 5.1, 31.31], [2.99, 7.42, 30.7], [1.03, 20.66, 44.32], [1.02, 2.21, 44.22], [3.04, 19.51, 43.55], [3.04, 1.28, 43.06], [1.02, 0.15, 42.05], [1.02, 2.87, 41.87], [3.04, 20.31, 41.0], [3.04, 2.17, 40.71], [1.02, 1.05, 39.82], [1.02, 3.66, 39.3], [3.04, 20.5, 38.46], [3.04, 2.01, 38.22], [1.03, 0.28, 37.25], [1.02, 2.71, 37.0], [3.04, 19.55, 36.16], [3.03, 1.27, 35.6], [1.02, 0.11, 34.79], [1.01, 2.94, 34.52], [3.03, 20.3, 33.63], [3.02, 2.23, 33.24], [1.0, 1.1, 32.5], [0.99, 3.72, 31.82], [3.05, 20.74, 31.36], [2.98, 2.01, 30.68], [1.03, 15.43, 44.32], [1.02, 17.9, 44.22], [3.04, 14.28, 43.55], [3.04, 16.97, 43.06], [1.02, 15.83, 42.05], [1.02, 18.56, 41.87], [3.04, 15.08, 41.0], [3.04, 17.86, 40.71], [1.02, 16.74, 39.82], [1.02, 19.35, 39.3], [3.04, 15.27, 38.46], [3.04, 17.7, 38.22], [1.03, 15.97, 37.25], [1.02, 18.4, 37.0], [3.04, 14.32, 36.16], [3.04, 16.95, 35.6], [1.04, 15.85, 34.74], [1.03, 18.58, 34.51], [3.06, 15.09, 33.59], [3.05, 17.87, 33.24], [1.05, 16.77, 32.42], [1.04, 19.44, 31.92], [3.08, 15.56, 31.3], [3.08, 17.88, 30.69]], "relaxed_positions_A": [[0.01, 2.33, 6.88], [2.02, 1.17, 8.15], [2.01, 1.16, 10.94], [0.0, 2.32, 12.21], [2.01, 1.16, 15.34], [0.0, 2.32, 16.61], [0.0, 2.32, 19.4], [2.01, 1.16, 20.67], [0.0, 2.32, 23.8], [2.01, 1.22, 25.3], [2.69, 0.72, 28.33], [0.95, 2.86, 29.62], [2.02, 5.82, 6.88], [0.01, 4.66, 8.15], [0.0, 4.65, 10.94], [2.01, 5.81, 12.21], [0.0, 4.65, 15.34], [2.01, 5.81, 16.61], [2.01, 5.81, 19.4], [0.0, 4.65, 20.67], [2.01, 5.81, 23.8], [4.03, 4.61, 24.96], [0.91, 4.57, 27.59], [2.94, 5.95, 28.64], [0.01, 9.3, 6.88], [2.02, 8.14, 8.15], [2.01, 8.13, 10.94], [0.0, 9.3, 12.21], [2.01, 8.13, 15.34], [0.0, 9.3, 16.61], [0.0, 9.3, 19.4], [2.01, 8.13, 20.67], [0.0, 9.3, 23.8], [1.97, 8.13, 24.96], [2.66, 8.54, 27.58], [0.92, 8.44, 29.67], [2.02, 12.79, 6.88], [0.01, 11.63, 8.15], [0.0, 11.62, 10.94], [2.01, 12.78, 12.21], [0.0, 11.62, 15.34], [2.01, 12.78, 16.61], [2.01, 12.78, 19.4], [0.0, 11.62, 20.67], [2.01, 12.78, 23.8], [4.03, 11.68, 25.29], [3.39, 11.17, 28.33], [1.1, 13.32, 29.62], [0.01, 16.28, 6.88], [2.02, 15.11, 8.15], [2.01, 15.11, 10.94], [0.0, 16.27, 12.21], [2.01, 15.11, 15.34], [0.0, 16.27, 16.61], [0.0, 16.27, 19.4], [2.01, 15.11, 20.67], [0.0, 16.27, 23.8], [2.01, 15.06, 24.96], [1.14, 15.03, 27.6], [3.14, 16.4, 28.65], [2.02, 19.76, 6.88], [0.01, 18.6, 8.15], [0.0, 18.59, 10.94], [2.01, 19.76, 12.21], [0.0, 18.59, 15.34], [2.01, 19.76, 16.61], [2.01, 19.76, 19.4], [0.0, 18.59, 20.67], [2.01, 19.76, 23.8], [0.04, 18.59, 24.96], [3.41, 19.0, 27.59], [1.13, 18.9, 29.66], [1.03, 10.18, 44.38], [1.02, 12.65, 44.28], [3.04, 9.03, 43.61], [3.04, 11.72, 43.12], [1.02, 10.59, 42.11], [1.02, 13.31, 41.93], [3.04, 9.83, 41.05], [3.04, 12.61, 40.77], [1.02, 11.49, 39.88], [1.02, 14.1, 39.35], [3.04, 10.02, 38.51], [3.04, 12.45, 38.27], [1.03, 10.72, 37.3], [1.02, 13.15, 37.06], [3.04, 9.07, 36.22], [3.05, 11.7, 35.67], [1.03, 10.59, 34.81], [1.04, 13.34, 34.58], [3.04, 9.84, 33.68], [3.05, 12.67, 33.27], [1.04, 11.54, 32.51], [1.08, 14.18, 31.86], [3.03, 10.33, 31.41], [3.1, 12.51, 30.71], [1.03, 4.95, 44.38], [1.02, 7.42, 44.28], [3.04, 3.8, 43.61], [3.04, 6.49, 43.12], [1.02, 5.36, 42.11], [1.02, 8.08, 41.93], [3.04, 4.61, 41.05], [3.04, 7.38, 40.77], [1.02, 6.26, 39.88], [1.02, 8.87, 39.35], [3.04, 4.79, 38.51], [3.04, 7.22, 38.27], [1.03, 5.49, 37.3], [1.02, 7.92, 37.06], [3.04, 3.84, 36.22], [3.03, 6.47, 35.67], [1.01, 5.35, 34.81], [1.02, 8.13, 34.58], [3.01, 4.61, 33.68], [3.02, 7.42, 33.3], [1.0, 6.3, 32.52], [1.02, 8.95, 31.97], [3.0, 5.11, 31.4], [2.99, 7.37, 30.77], [1.03, 20.64, 44.38], [1.02, 2.2, 44.28], [3.04, 19.49, 43.61], [3.04, 1.26, 43.12], [1.02, 0.13, 42.11], [1.02, 2.85, 41.93], [3.04, 20.29, 41.05], [3.04, 2.15, 40.77], [1.02, 1.03, 39.88], [1.02, 3.64, 39.35], [3.04, 20.48, 38.51], [3.04, 1.99, 38.27], [1.03, 0.26, 37.3], [1.02, 2.69, 37.06], [3.04, 19.53, 36.22], [3.03, 1.24, 35.67], [1.02, 0.13, 34.81], [1.01, 2.89, 34.58], [3.03, 20.3, 33.68], [3.02, 2.21, 33.27], [1.01, 1.08, 32.51], [0.97, 3.73, 31.86], [3.05, 20.79, 31.41], [2.98, 2.05, 30.71], [1.03, 15.41, 44.38], [1.02, 17.88, 44.28], [3.04, 14.26, 43.61], [3.04, 16.95, 43.12], [1.02, 15.82, 42.11], [1.02, 18.54, 41.93], [3.04, 15.06, 41.05], [3.04, 17.84, 40.77], [1.02, 16.72, 39.88], [1.02, 19.33, 39.35], [3.04, 15.25, 38.51], [3.04, 17.68, 38.27], [1.03, 15.95, 37.3], [1.02, 18.38, 37.06], [3.04, 14.3, 36.22], [3.05, 16.93, 35.67], [1.04, 15.81, 34.81], [1.03, 18.59, 34.58], [3.06, 15.06, 33.68], [3.06, 17.88, 33.3], [1.05, 16.76, 32.52], [1.03, 19.41, 31.97], [3.08, 15.57, 31.4], [3.08, 17.83, 30.77]], "largest_force_eV_per_A": 0.046}, "notes_on_the_results": {"warnings": ["The joined cell has rearranged, moving an atom of Se in InSe by 1.4 Å, and another search could end elsewhere."]}, "run_times": ["structure search with the learned potential PET-MAD and D3 (168 atoms): 251 s on 16 vCPUs (AMD EPYC).", "r²SCAN+rVV10 potentials and edges of a bulk crystal in our DFT code (8 atoms): 8 s on 16 vCPUs (Intel Xeon).", "HSE06 band edges of a bulk crystal in our DFT code (8 atoms): 14 s on 16 vCPUs (Intel Xeon).", "r²SCAN+rVV10 relaxation of a slab in our DFT code, 3 runs (72 to 168 atoms): 38 to 940 s each on 16 vCPUs (AMD EPYC, Intel Xeon).", "r²SCAN+rVV10 single point of a slab in our DFT code (168 atoms): 674 s on 60 vCPUs (Intel Xeon).", "r²SCAN+rVV10 single point of a slab in our DFT code, 2 runs (72 to 96 atoms): 62 to 117 s each on 16 vCPUs (AMD EPYC)."]}